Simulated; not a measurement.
{"property": "nucleation of a metal on a surface: a small cluster, flat against heaped", "metal": "Fe", "atoms": 2, "substrate": "bare β-Si₃N₄(0001)", "series": ["Fe clusters on bare β-Si₃N₄(0001), by the number of atoms", "Clusters of 2 atoms on bare β-Si₃N₄(0001), by the metal", "Clusters of 2 Fe atoms, by the substrate"], "slab": "The slab was cut from the bulk crystal, with five atomic planes. Its lowest layers are held at the bulk's places, and their cut bonds are capped with H. Its top was annealed with the learned potential PET-MAD-S 1.6, and r²SCAN+rVV10 then chose among several forms. Its cell has 123 atoms. This is the cleaved face, whose threefold Si and twofold N atoms have states in the gap. The crystal's own narrow channels run straight through the slab, to its held back. So a structure in which the slab's atoms have moved far can count some of that gain as binding.", "method": "Plane-wave PAW DFT, with a dipole correction, a 2×2 k-mesh and 0.03 eV of Gaussian smearing, from which the energies are extrapolated to none. r²SCAN+rVV10 (cutoff 510 eV) chose the structures. PBEsol (510 eV) and rev-vdW-DF2 (510 eV) relaxed those again wherever they give a value, with no wider search. All are on r²SCAN+rVV10's lattice. HSE06+D3(BJ) (510 eV) gives single points on r²SCAN+rVV10's structures. In the DFT code each final energy had a search for lower electronic states with collinear spins, which doesn't try every magnetic order. There is no spin–orbit, zero-point or thermal term, and no vibrations were calculated. The free atom is in each method's lowest state, which needn't be the real atom's.", "search": "The learned potentials PET-MAD-S v1.6.0 and PET-OMat-S v1.0.0 (with D3) and a third one relaxed 350 random, grown and altered starts, and any that split or came within 4.3 Å of its periodic image was dropped. r²SCAN+rVV10 at 450 eV on a 1×1 k-mesh shifted off Γ began to relax 8 of their low structures, and went on with 4, of which 1 had the full settings. A potential also chose some of the relaxations' steps, but every structure here ends on DFT's own forces (at most 0.06 eV/Å, or 0.08 in the other relaxed methods).", "definitions": "A cluster is heaped if an atom sits on top of others, or stands over 1.2 Å above one and clearly further from the slab, so an upright one counts. Any other is called flat, and can be tilted, puckered or even three-dimensional. Either may be a saddle. One under which a bond of the slab has parted counts apart, as reacted. Reactions, alloying and defects weren't searched for. But for their difference, the energies are of the lower of flat and heaped, and a positive binding is a gain.", "known_errors": "This method missed our own marks against measurements. In r²SCAN+rVV10, dimers' binding on metals had a median error of 47% (0.09 eV; always guessing the measured median gives 34%), too strong in 6 of 14, with the right sign in 10 of 11 changes over 0.1 eV. Lone atoms' binding, nearly all on metals, had a median error of 26% (0.53 eV; always guessing the measured median gives 15%), too strong in 21 of 26, with the right sign in 48 of 62 changes over 0.1 eV. Whether the flat cluster of six is the lower gave the observed wetting in 50 of 59 pairs, and wrongly said 'wets' in 9 and 'does not wet' in 0, while guessing that metals alone are wetted gets 50. No nitride, silica or passivated face was among these. A search of twice the effort from another seed, on 25 random pairs of this sort, ended over 0.1 eV lower for 8 of 129 structures and as much higher for 1 (by at most 1.2 eV, or 11% of that one's binding against free atoms). It found 6 forms that the first hadn't, and missed 3. With a denser mesh (and a metal one layer thicker) or a wider sheet, the binding per atom of 12 clusters of four against free atoms moved by at most 0.09 eV (2%). Heaped less flat moved by at most 0.11 eV (10% of its mean size), but for one case whose new search missed the lowest heap, by 2.0 eV.", "energies_eV": {"binding per atom, against lone adatoms": {"r²SCAN+rVV10": -0.28, "PBEsol": -0.12, "rev-vdW-DF2": -0.13, "HSE06+D3(BJ)": -0.36}, "binding of the last atom, against a lone adatom": {"r²SCAN+rVV10": -0.56, "PBEsol": -0.25, "rev-vdW-DF2": -0.27, "HSE06+D3(BJ)": -0.71}, "energy per atom over the bulk metal": {"r²SCAN+rVV10": 0.33, "PBEsol": 0.63, "rev-vdW-DF2": 0.56}, "binding per atom, against free atoms": {"r²SCAN+rVV10": 4.55, "PBEsol": 5.02, "rev-vdW-DF2": 4.47, "HSE06+D3(BJ)": 4.01}}, "agreement_on_the_sign": {"binding per atom, against lone adatoms": "all 4 methods agree"}, "forms_not_found": {"heaped": "The potentials' search gave no heaped structure, so DFT tried none."}, "structures_in_r²SCAN+rVV10": {"surface_cell_ang": [[13.16, 0.0], [-6.58, 11.4]], "flat": {"shape": "a line", "raised_atoms": 0, "distances_between_neighbours_ang": [2.44], "each_atom's_nearest_in_the_slab_ang": ["N 1.85", "N 1.96, N 2.02"], "heights_over_the_clean_slab's_highest_atom_but_H_ang": [1.06, 0.38], "largest_move_of_a_slab_atom_but_H_ang": 0.45, "bader_charge_e": 1.34, "atoms'_Hirshfeld_moments_muB": [3.4, 3.1], "moment_of_the_cell_muB": 6.0, "highest_filled_and_lowest_empty_level_on_the_mesh_from_the_vacuum_eV": [-5.17, -3.94], "binding_within_the_cluster_lifted_off_and_frozen_eV": 1.72, "binding_of_that_frozen_cluster_to_the_slab_eV": 7.38, "distance_to_its_periodic_image_ang": 10.9, "atoms_from_its_middle_ang": ["Fe -0.46 1.08 0.34", "Fe 0.46 -1.08 -0.34"], "nearest_slab_atoms_ang": ["N 0.19 2.12 -1.04", "N -1.24 -1.78 -1.01", "N 2.34 -1.43 -0.99", "Si 1.60 -2.93 -1.07", "Si -2.04 -0.28 -0.89", "Si 1.82 1.74 -1.01", "N 0.66 -3.07 -2.51", "Si -0.79 1.98 -2.46", "Si -1.05 -2.74 -2.40", "N -1.77 0.56 -2.44", "Si 3.06 -0.68 -2.35"]}}, "states_in_HSE06+D3(BJ)": {"flat": {"moment_of_the_cell_muB": 6.0, "highest_filled_and_lowest_empty_level_on_the_mesh_from_the_vacuum_eV": [-5.74, -3.73]}, "clean slab": {"band_edges_from_the_vacuum_on_a_3x3_mesh_through_Gamma_eV": [-6.75, -3.02]}}, "lone_adatom": {"binding_against_the_free_atom_eV": {"r²SCAN+rVV10": 4.83, "PBEsol": 5.15, "rev-vdW-DF2": 4.61, "HSE06+D3(BJ)": 4.36}, "in_r²SCAN+rVV10": {"each_atom's_nearest_in_the_slab_ang": ["N 1.98, N 2.09"], "heights_over_the_clean_slab's_highest_atom_but_H_ang": [0.1], "largest_move_of_a_slab_atom_but_H_ang": 0.39, "bader_charge_e": 0.99, "atoms'_Hirshfeld_moments_muB": [3.1], "moment_of_the_cell_muB": 2.0, "highest_filled_and_lowest_empty_level_on_the_mesh_from_the_vacuum_eV": [-5.18, -3.67]}}, "free_atom's_unpaired_electrons": {"r²SCAN+rVV10": 4.0, "PBEsol": 4.0, "rev-vdW-DF2": 4.0, "HSE06+D3(BJ)": 4.0}, "bulk_metal_cohesive_energy_eV": {"r²SCAN+rVV10": 4.88, "PBEsol": 5.66, "rev-vdW-DF2": 5.03}, "clean_slab_in_r²SCAN+rVV10": {"band_edges_from_the_vacuum_on_a_3x3_mesh_through_Gamma_eV": [-6.19, -3.34]}, "run_times": ["relaxations with a learned potential, and not DFT, 5 runs (124 to 125 atoms): 1 to 11 s each on one shared H100.", "search for a cluster's structures on the learned potential PET-MAD-S v1.6.0, 2 runs (124 to 125 atoms): 390 to 613 s each on 8 vCPUs (AMD EPYC).", "search for a cluster's structures on the learned potential PET-OMat-S v1.0.0, 2 runs (124 to 125 atoms): 256 to 748 s each on 8 vCPUs (AMD EPYC).", "r²SCAN+rVV10 points of a first look at a cluster, in the DFT code, 8 runs (124 to 125 atoms): 12 to 16 s each on one H100.", "r²SCAN+rVV10 points of a first look at a cluster (first steps chosen on PET-MAD-S v1.6.0, corrected to them), in the DFT code, 6 runs (124 to 125 atoms): 21 to 25 s each on one H100.", "r²SCAN+rVV10 points of a first look at a cluster (first steps chosen on PET-OMat-S v1.0.0, corrected to them), in the DFT code, 2 runs (124 to 125 atoms): 19 to 24 s each on one H100.", "r²SCAN+rVV10 points that relax a cluster (first steps chosen on PET-OMat-S v1.0.0, corrected to them), in the DFT code, 2 runs (124 to 125 atoms): 24 to 32 s each on one H100.", "r²SCAN+rVV10 points that relax a cluster, in the DFT code (125 atoms): 17 s on one H100.", "r²SCAN+rVV10 points that relax a cluster (first steps chosen on PET-MAD-S v1.6.0, corrected to them), in the DFT code, 4 runs (124 to 125 atoms): 32 to 42 s each on one H100.", "r²SCAN+rVV10 points that relax a cluster, with the search for lower states (first steps chosen on PET-OMat-S v1.0.0, corrected to them), in the DFT code (125 atoms): 31 s on one H100.", "PBEsol points that relax a cluster, with the search for lower states (first steps chosen on PET-OMat-S v1.0.0, corrected to them), in the DFT code (125 atoms): 46 s on one H100.", "rev-vdW-DF2 points that relax a cluster, with the search for lower states (first steps chosen on PET-OMat-S v1.0.0, corrected to them), in the DFT code (125 atoms): 34 s on one H100.", "HSE06+D3(BJ) single point of a cluster on its slab, with the search for lower states, in the DFT code, 2 runs (124 to 125 atoms): 70 to 93 s each on one H100.", "r²SCAN+rVV10 single points of a cluster lifted off its slab, with the search for lower states, in the DFT code (2 atoms): 16 s on one H100.", "r²SCAN+rVV10 relaxation of a clean slab (123 atoms): 102 s on 16 vCPUs (AMD EPYC).", "test of whether clusters break a slab's bonds, on the learned potential PET-MAD-S v1.6.0 (127 atoms): 272 s on 4 vCPUs (Intel Xeon).", "test of whether clusters break a slab's bonds, on the learned potential PET-OMat-S v1.0.0 (127 atoms): 109 s on 4 vCPUs (Intel Xeon).", "drawing of a cluster's random starts, 14 runs (124 to 129 atoms): 2 to 5 s each on 4 vCPUs (AMD EPYC, Intel Xeon).", "r²SCAN+rVV10 points that relax a cluster, with the search for lower states (first steps chosen on PET-MAD-S v1.6.0, corrected to them), in the DFT code (124 atoms): 51 s on one H100.", "PBEsol relaxation of a clean slab, 2 runs (123 atoms): 16 to 69 s each on 16 vCPUs (AMD EPYC).", "PBEsol points that relax a cluster, with the search for lower states (first steps chosen on PET-MAD-S v1.6.0, corrected to them), in the DFT code (124 atoms): 44 s on one H100.", "rev-vdW-DF2 relaxation of a clean slab, 2 runs (123 atoms): 26 to 96 s each on 16 vCPUs (AMD EPYC).", "rev-vdW-DF2 points that relax a cluster, with the search for lower states (first steps chosen on PET-MAD-S v1.6.0, corrected to them), in the DFT code (124 atoms): 45 s on one H100.", "r²SCAN+rVV10 single point of a clean slab, with the search for lower states, in the DFT code (123 atoms): 106 s on 16 vCPUs (AMD EPYC).", "r²SCAN+rVV10 states of a free atom in the DFT code (1 atoms): 74 s on 8 vCPUs (AMD EPYC).", "r²SCAN+rVV10 relaxation of a bulk metal in the DFT code (1 atoms): 10 s on 8 vCPUs (AMD EPYC).", "r²SCAN+rVV10 single point of a clean slab, for its band edges, in the DFT code (123 atoms): 8 s on one H200.", "PBEsol single point of a clean slab, with the search for lower states, in the DFT code (123 atoms): 71 s on 16 vCPUs (AMD EPYC).", "PBEsol states of a free atom in the DFT code (1 atoms): 42 s on 8 vCPUs (AMD EPYC).", "PBEsol relaxation of a bulk metal in the DFT code (1 atoms): 9 s on 8 vCPUs (AMD EPYC).", "rev-vdW-DF2 single point of a clean slab, with the search for lower states, in the DFT code (123 atoms): 98 s on 16 vCPUs (AMD EPYC).", "rev-vdW-DF2 states of a free atom in the DFT code (1 atoms): 270 s on 8 vCPUs (AMD EPYC).", "rev-vdW-DF2 relaxation of a bulk metal in the DFT code (1 atoms): 11 s on 8 vCPUs (AMD EPYC).", "HSE06+D3(BJ) single point of a clean slab, with the search for lower states, in the DFT code (123 atoms): 38 s on one H100.", "HSE06+D3(BJ) states of a free atom in the DFT code (1 atoms): 283 s on 8 vCPUs (Intel Xeon).", "HSE06+D3(BJ) single point of a clean slab, for its band edges, in the DFT code (123 atoms): 11 s on one H100."]}